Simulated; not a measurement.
{"material": "R-3m NaN₃(01-12) on Pnma ScAlO₃(001)", "family": "junctions of semiconductors and insulators", "design": {"substrate": "ScAlO3", "film": "NaN3", "fit": 1}, "method": "One abrupt interface between two stoichiometric slabs in vacuum, at 0 K, with the film strained to the substrate. Indices are on the axes of each space group's standard setting. Each crystal was relaxed beforehand in r²SCAN+rVV10 in VASP. The learned potential PET-MAD ranked its faces and endings, and with D3 chose the arrangement, and but for magnetic metals and some other magnets set the film's thinning and inner displacements and each slab's far face, which DFT holds as they are. r²SCAN+rVV10 in our DFT code (PAW, 480 eV, dipole correction) relaxed up to 6 Å on each side of the interface, and the same atoms of each slab alone, for up to three pairs of endings. The values are those of the pair with the highest work of separation less the cost of its two cuts, which is the potential's less what the bare slabs gain in DFT. Band edges are those of the unstrained bulk crystals in HSE06, plus any spin–orbit shift from r²SCAN in VASP, lined up by the atoms' potentials in each slab's middle, and followed to the interface along any field there.", "check_against_measurements": {"summary": "The valence offsets were compared with published measurements on 103 pairs, whatever face was measured, and the conduction offsets on 40, many of them derived from measured gaps. They were 0.91 and 0.93 eV off (root mean square). Half of the valence offsets were within 0.38 eV, but 19 missed by over 1 eV, and the worst by 3.9 eV. Sorted afterwards, those with a face that is said to be made neutral by a partly filled plane, or with a warning of a field, did no better than predicting no change, and those with a gap of over 6 eV were about 1.2 eV off. The work and the dipole are unchecked. About a fifth of the library was added after this comparison: most of its magnets, ordered alloys and semimetals, every crystal of over 24 atoms, and those with Pr, Nd or a noble gas.", "properties": {"valence offset": {"bar": "missed, with a mean error in a change of 0.92 eV, against a bar of 0.35 and 1.76 for predicting no change", "least_change_taken_as_resolved": "0.95 eV"}, "conduction offset": {"bar": "missed, with a mean error in a change of 0.70 eV, against a bar of 0.35 and 1.42 for predicting no change", "least_change_taken_as_resolved": "0.95 eV"}}}, "known_limit": "Our DFT code often warns that a k-mesh, which is shifted off Γ, lacks the crystal's symmetry. For 107 bulk crystals with that warning, the HSE06 gaps were within 0.1 eV of VASP's. Its effect on the slabs is untested.", "warnings": ["Nothing tests how far the two crystals would react in time, or whether this interface could be grown. Other faces, endings or oxygen contents can give very different values."], "caution": "Some of these results are doubtful; see the notes after them.", "substrate": {"formula": "ScAlO3", "space_group": "Pnma", "lattice_lengths_A": [5.224, 7.183, 4.926], "face": "(001)", "cells_in_the_ending": 1, "outer_planes_before_relaxing": "O₂, O at 0.4 Å, Sc₂Al₂ at 0.9 Å, O at 1.5 Å", "on_the_relaxed_bare_face": "each element's outermost atom lies at a depth of 0.0 Å for O, 0.7 Å for Sc and 0.9 Å for Al", "hse06_gap_eV": 6.54, "r2scan_rvv10_gap_without_spin_orbit_coupling_eV": 5.15, "spin_orbit_coupling_included": false, "bare_ionisation_energy_eV": 7.71, "bare_electron_affinity_eV": 1.18}, "film": {"formula": "NaN3", "space_group": "R-3m", "lattice_lengths_A": [3.551, 3.551, 15.253], "face": "(01-12)", "cells_in_the_ending": 1, "outer_planes_before_relaxing": "N, NaN at 0.4 Å, N at 0.9 Å, N at 2.9 Å", "on_the_relaxed_bare_face": "each element's outermost atom lies at a depth of 0.0 Å for N and 0.6 Å for Na", "note": "The lattice lengths are the unstrained crystal's, and the bare levels the strained film's.", "hse06_gap_eV": 5.24, "r2scan_rvv10_gap_without_spin_orbit_coupling_eV": 4.34, "spin_orbit_coupling_included": false, "bare_ionisation_energy_eV": 6.14, "bare_electron_affinity_eV": 0.9}, "fit": "2 cells of NaN₃(01-12) on 1 of ScAlO₃(001), with [01-1-1] along [100], in 37.5 Å² and 136 atoms; the film is strained by +1.1% and −4.7% in the plane and +3.4% along its normal", "values": {"valence_offset_eV": -0.25, "conduction_offset_eV": -1.55, "work_of_separation_J_per_m2": 1.08, "shortest_distance_across_A": 2.22, "interface_dipole_eV": -1.83, "alignment": "staggered (type II), with the lower conduction edge in NaN₃ and the higher valence edge in ScAlO₃"}, "standard_errors": {}, "definitions": {"valence_offset_eV": "The film's valence edge less the substrate's.", "conduction_offset_eV": "The film's conduction edge less the substrate's.", "work_of_separation_J_per_m2": "The energy to part the interface into two relaxed slabs, with the film still strained.", "shortest_distance_across_A": "The shortest distance between an atom of the substrate and one of the film.", "interface_dipole_eV": "How far joining raises the film's levels against the substrate's, from where a common vacuum level puts them."}, "search": ["the learned potential PET-MAD, with D3's dispersion, relaxed 32 placings, and has a work of separation of 1.19 J/m² for this one", "ScAlO₃ ends, before relaxing and in one cell of its face, in O₂, O at 0.4 Å, Sc₂Al₂ at 0.9 Å, O at 1.5 Å", "NaN₃ ends, before relaxing and in one cell of its face, in N, NaN at 0.4 Å, N at 0.9 Å, N at 2.9 Å"], "other_endings": [], "bonding": "shortest distance across 2.22 Å (Na–O, the film's atom first); contacts within 1.17 times their covalent radii and 0.7 Å of both atoms' shortest: Na–O 5.3 per nm² at 2.22 Å, N–Sc 5.3 per nm² at 2.35–2.40 Å", "structure": {"cell_A": [[5.224, 0.0, 0.0], [0.0, 7.183, 0.0], [0.0, 0.0, 53.76]], "symbols": "O O O Sc Al Al Sc O O O O O O Sc Al Al Sc O O O O O O Sc Al Al Sc O O O O O O Sc Al Al Sc O O O O O O Sc Al Al Sc O O O O O O Sc Al Al Sc O O O O O O Sc Al Al Sc O O O O O O Sc Al Al Sc O O O N Na N N N Na N N N Na N N N Na N N N Na N N N Na N N N Na N N N Na N N N Na N N N Na N N N Na N N N Na N N N Na N N N Na N N", "substrate_atoms": 80, "positions_from_the_learned_potential_A": [[0.85, 3.78, 7.27], [0.85, 7.0, 7.27], [2.44, 1.8, 7.57], [5.11, 5.39, 7.95], [2.49, 0.04, 8.12], [2.49, 3.55, 8.12], [0.34, 1.79, 8.0], [2.97, 5.39, 8.14], [4.16, 3.15, 9.01], [4.16, 0.44, 9.01], [1.63, 3.23, 9.7], [1.63, 0.36, 9.7], [0.25, 5.39, 9.94], [2.98, 1.8, 10.41], [5.21, 0.01, 10.53], [5.21, 3.58, 10.53], [2.22, 5.39, 10.71], [4.99, 1.8, 11.14], [3.64, 4.05, 11.5], [3.64, 6.72, 11.5], [1.02, 4.05, 12.07], [1.02, 6.72, 12.07], [2.39, 1.8, 12.42], [4.86, 5.39, 12.91], [2.61, 0.0, 13.01], [2.61, 3.59, 13.01], [0.36, 1.8, 13.11], [2.84, 5.39, 13.6], [4.21, 3.16, 13.95], [4.21, 0.43, 13.95], [1.59, 3.16, 14.53], [1.59, 0.43, 14.53], [0.22, 5.39, 14.89], [2.98, 1.8, 15.37], [0.0, 0.0, 15.47], [0.0, 3.59, 15.47], [2.25, 5.39, 15.58], [5.0, 1.8, 16.06], [3.63, 4.03, 16.41], [3.63, 6.75, 16.41], [1.02, 4.03, 16.99], [1.02, 6.75, 16.99], [2.39, 1.8, 17.35], [4.86, 5.39, 17.83], [2.61, 0.0, 17.94], [2.61, 3.59, 17.94], [0.36, 1.8, 18.04], [2.84, 5.39, 18.52], [4.21, 3.16, 18.88], [4.21, 0.43, 18.88], [1.59, 3.16, 19.46], [1.59, 0.43, 19.46], [0.22, 5.39, 19.81], [2.98, 1.8, 20.29], [0.0, 0.0, 20.4], [0.0, 3.59, 20.4], [2.25, 5.39, 20.5], [5.0, 1.8, 20.98], [3.62, 4.04, 21.31], [3.62, 6.74, 21.31], [1.03, 4.04, 21.92], [1.04, 6.73, 21.92], [2.38, 1.8, 22.29], [4.85, 5.39, 22.74], [2.61, 0.01, 22.88], [2.61, 3.59, 22.87], [0.37, 1.8, 22.96], [2.85, 5.39, 23.47], [4.28, 3.27, 23.62], [4.28, 0.32, 23.62], [1.59, 3.16, 24.47], [1.59, 0.43, 24.47], [0.3, 5.39, 24.99], [2.84, 1.8, 25.61], [5.09, 0.03, 25.19], [5.09, 3.56, 25.19], [2.44, 5.39, 25.47], [4.94, 1.8, 25.75], [3.57, 3.85, 26.16], [3.57, 6.93, 26.16], [0.27, 2.35, 46.49], [3.98, 0.55, 45.96], [1.32, 2.34, 46.0], [2.4, 2.34, 45.5], [4.71, 0.55, 43.65], [3.11, 2.33, 43.11], [0.5, 0.53, 43.06], [1.51, 0.51, 42.48], [3.92, 2.53, 40.81], [2.15, 0.26, 40.14], [4.77, 2.06, 40.14], [0.39, 1.6, 39.47], [2.83, 0.73, 37.86], [1.06, 2.05, 37.19], [3.67, 0.27, 37.19], [4.52, 6.98, 36.52], [1.73, 2.53, 34.91], [5.18, 0.26, 34.24], [2.58, 2.06, 34.24], [3.42, 1.6, 33.57], [0.6, 0.05, 31.88], [4.21, 1.8, 31.27], [1.6, 0.02, 31.27], [2.6, 7.18, 30.66], [5.16, 1.8, 28.91], [3.39, 7.12, 28.37], [0.92, 1.8, 28.3], [1.93, 1.8, 27.69], [0.27, 5.94, 46.49], [3.98, 4.14, 45.96], [1.32, 5.94, 46.0], [2.4, 5.93, 45.5], [4.71, 4.15, 43.65], [3.11, 5.93, 43.11], [0.5, 4.13, 43.06], [1.51, 4.11, 42.48], [3.92, 6.12, 40.81], [2.15, 3.85, 40.14], [4.77, 5.65, 40.14], [0.39, 5.19, 39.47], [2.83, 4.32, 37.86], [1.06, 5.65, 37.19], [3.67, 3.86, 37.19], [4.52, 3.39, 36.52], [1.73, 6.12, 34.91], [5.18, 3.85, 34.24], [2.58, 5.65, 34.24], [3.42, 5.19, 33.57], [0.6, 3.62, 31.88], [4.19, 5.4, 31.33], [1.6, 3.6, 31.27], [2.6, 3.57, 30.66], [4.96, 5.39, 29.06], [3.39, 3.66, 28.37], [0.68, 5.39, 28.37], [1.63, 5.39, 27.69]], "relaxed_positions_A": [[0.85, 3.78, 7.27], [0.85, 7.0, 7.27], [2.44, 1.8, 7.57], [5.11, 5.39, 7.95], [2.49, 0.04, 8.12], [2.49, 3.55, 8.12], [0.34, 1.79, 8.0], [2.97, 5.39, 8.14], [4.16, 3.15, 9.01], [4.16, 0.44, 9.01], [1.63, 3.23, 9.7], [1.63, 0.36, 9.7], [0.25, 5.39, 9.94], [2.98, 1.8, 10.41], [5.21, 0.01, 10.53], [5.21, 3.58, 10.53], [2.22, 5.39, 10.71], [4.99, 1.8, 11.14], [3.64, 4.05, 11.5], [3.64, 6.72, 11.5], [1.02, 4.05, 12.07], [1.02, 6.72, 12.07], [2.39, 1.8, 12.42], [4.86, 5.39, 12.91], [2.61, 0.0, 13.01], [2.61, 3.59, 13.01], [0.36, 1.8, 13.11], [2.84, 5.39, 13.6], [4.21, 3.16, 13.95], [4.21, 0.43, 13.95], [1.59, 3.16, 14.53], [1.59, 0.43, 14.53], [0.22, 5.39, 14.89], [2.98, 1.8, 15.37], [0.0, 0.0, 15.47], [0.0, 3.59, 15.47], [2.25, 5.39, 15.58], [5.0, 1.8, 16.06], [3.63, 4.03, 16.41], [3.63, 6.75, 16.41], [1.02, 4.03, 16.99], [1.02, 6.75, 16.99], [2.39, 1.8, 17.35], [4.86, 5.39, 17.83], [2.61, 0.0, 17.94], [2.61, 3.59, 17.94], [0.36, 1.8, 18.04], [2.84, 5.39, 18.52], [4.21, 3.16, 18.88], [4.21, 0.43, 18.88], [1.59, 3.16, 19.46], [1.59, 0.43, 19.46], [0.22, 5.39, 19.81], [2.98, 1.8, 20.29], [0.0, 0.0, 20.4], [0.0, 3.59, 20.4], [2.25, 5.39, 20.5], [5.0, 1.8, 20.98], [3.62, 4.04, 21.32], [3.62, 6.73, 21.32], [1.03, 4.04, 21.93], [1.03, 6.74, 21.93], [2.37, 1.8, 22.29], [4.85, 5.39, 22.74], [2.61, 0.01, 22.88], [2.61, 3.58, 22.88], [0.37, 1.8, 22.95], [2.86, 5.39, 23.47], [4.26, 3.24, 23.64], [4.26, 0.35, 23.64], [1.59, 3.16, 24.47], [1.59, 0.43, 24.47], [0.32, 5.39, 24.99], [2.88, 1.8, 25.56], [5.1, 0.04, 25.2], [5.1, 3.56, 25.2], [2.45, 5.39, 25.46], [4.96, 1.8, 25.78], [3.58, 3.85, 26.16], [3.58, 6.93, 26.16], [0.27, 2.33, 46.49], [3.99, 0.53, 45.96], [1.32, 2.32, 46.0], [2.4, 2.31, 45.5], [4.71, 0.53, 43.66], [3.11, 2.31, 43.11], [0.5, 0.51, 43.06], [1.51, 0.49, 42.48], [3.93, 2.5, 40.81], [2.15, 0.23, 40.14], [4.77, 2.04, 40.14], [0.39, 1.57, 39.47], [2.83, 0.71, 37.86], [1.06, 2.03, 37.19], [3.67, 0.24, 37.19], [4.52, 6.96, 36.52], [1.73, 2.5, 34.91], [5.19, 0.23, 34.24], [2.58, 2.04, 34.24], [3.42, 1.57, 33.57], [0.61, 0.04, 31.91], [4.22, 1.81, 31.26], [1.6, 0.02, 31.29], [2.59, 7.18, 30.66], [5.19, 1.8, 28.96], [3.44, 7.14, 28.37], [0.95, 1.8, 28.33], [1.95, 1.8, 27.72], [0.27, 5.92, 46.49], [3.99, 4.12, 45.96], [1.32, 5.91, 46.0], [2.4, 5.91, 45.5], [4.71, 4.12, 43.66], [3.11, 5.9, 43.11], [0.5, 4.1, 43.06], [1.51, 4.08, 42.48], [3.93, 6.1, 40.81], [2.15, 3.83, 40.14], [4.77, 5.63, 40.14], [0.39, 5.16, 39.47], [2.83, 4.3, 37.86], [1.06, 5.62, 37.19], [3.67, 3.83, 37.19], [4.52, 3.37, 36.52], [1.73, 6.1, 34.91], [5.19, 3.83, 34.24], [2.58, 5.63, 34.24], [3.42, 5.16, 33.57], [0.61, 3.62, 31.91], [4.19, 5.4, 31.33], [1.6, 3.59, 31.29], [2.59, 3.57, 30.66], [4.97, 5.39, 29.11], [3.44, 3.64, 28.37], [0.69, 5.39, 28.41], [1.63, 5.39, 27.72]], "largest_force_eV_per_A": 0.02}, "notes_on_the_results": {"warnings": ["In the slab of NaN₃, the elements' potentials have shifted from the bulk's by amounts that differ by 0.27 eV, and their mean places its edges.", "In the joined cell, through much of the slab of NaN₃, some distances between neighbours have changed by about 0.4 Å beyond any strain, so it may no longer have the structure that is named."]}, "run_times": ["structure search with the learned potential PET-MAD and D3 (136 atoms): 480 s on 16 vCPUs (AMD EPYC).", "r²SCAN+rVV10 potentials and edges of a bulk crystal in our DFT code, 2 runs (4 to 20 atoms): 3 to 5 s each on 16 vCPUs (AMD EPYC).", "HSE06 band edges of a bulk crystal in our DFT code, 2 runs (4 to 20 atoms): 7 to 11 s each on 16 vCPUs (AMD EPYC).", "r²SCAN+rVV10 relaxation of a slab in our DFT code, 3 runs (56 to 136 atoms): 25 to 237 s each on 16 vCPUs (AMD EPYC).", "r²SCAN+rVV10 single point of a slab in our DFT code, 3 runs (56 to 136 atoms): 28 to 117 s each on 16 vCPUs (Intel Xeon)."]}